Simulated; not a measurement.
{"step": "Si3H8* → SiH3SiH2SiH2* + H*", "face": "CoSi₂(111)", "method": "r²SCAN+rVV10 single points in two plane-wave PAW programs, our DFT code and VASP 6.6.1 (at 600 eV, mostly on its GW or hard potentials, with real-space projectors and from a rough start in RPBE), on a saddle and the minima on its two sides, as rev-vdW-DF2 made them from a learned potential's path. They share the slab of 108 atoms, the k-mesh and the smearing. Both values are without spin, so that they can be compared. rev-vdW-DF2 found no moment at the saddle, though r²SCAN may have a lower, magnetic state. The minima needn't be the lowest states of the reactants and products, and a star marks what is adsorbed. This tests the programs, and says nothing of the functional's own error.", "bonded": {"before": "no bond to the slab", "top": "no bond to the slab", "after": "Si to 1 Co and 2 Si; H to 1 Co and 1 Si"}, "top_above_the_minimum_before_it_eV": {"our DFT code": 0.224, "VASP": 0.225, "difference": "0.001 eV, 0.4% of their mean size"}, "top_above_the_minimum_after_it_eV": {"our DFT code": 0.804, "VASP": 0.789, "difference": "0.015 eV, 1.9% of their mean size"}, "run_times": ["r²SCAN+rVV10 single point on a slab in our DFT code, with a search for lower electronic states, 3 runs (119 atoms): 238 to 252 s each on 16 vCPUs (AMD EPYC)."]}